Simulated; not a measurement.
{"formula": "LaY2TaO7", "space_group": "Cmcm", "property": "lattice thermal conductivity", "of": {"temperature_K": 300}, "method": {"name": "the phonons' Boltzmann equation with three-phonon, four-phonon and isotope scattering, and wave-like tunnelling between branches, on forces from r²SCAN", "program": "The DFT code, phono3py 4.13 and FourPhonon 1.3, with our own scripts for the force constants", "known_error": "In our test of r²SCAN near 300 K on 44 crystals that are bonded in three dimensions, it lay typically 13% above single crystals' measured values and 50% above polycrystals', and one in ten was off by a factor of 2."}, "notes": ["The crystal is taken as perfectly ordered, and any mixing of its elements on one kind of site, as in a solid solution, would usually lower the conductivity, and greatly if their masses differ widely.", "The conductivity is a mean over directions, for the perfect lattice as it is at 0 K, whether or not that survives to this temperature.", "The force constants were fitted to the forces in 64 randomly displaced supercells, with Born charges found by perturbation theory with r²SCAN.", "The strongest bonds set the cubic forces' share, which says little of a loosely held atom.", "The carriers' medians are weighted by the heat that each mode carries, and that of the free path needn't be the product of the other two. These medians follow whichever modes still carry the heat, so more scattering can raise them.", "Branches are counted from the lowest at each wavevector.", "The phonons' mesh has 250 wavevectors, and a listed mode's share of the heat is that of all its equivalent wavevectors together. The modes nearest Γ also stand for the longer waves that the mesh misses, so their shares, and those of the lowest frequencies, depend on the mesh.", "Tunnelling between branches is in the conductivity, and is left out of the shares of the heat and of the medians.", "Wavevectors q are in the reciprocal axes of the conventional cell.", "The values leave out spin–orbit coupling.", "The remaining notes are on the crystal's structure and ground state.", "In a wide-gap oxide of Ti, V, Nb, Ta, Mo or W, the gap in r²SCAN is typically 0 to 15% below the measured edge of absorption, by our tests."], "structure": {"cell": {"a": 7.535, "b": 10.581, "c": 7.6}, "sites": [["La", "4a", 0, 0, 0], ["Y", "8g", 0.2333, 0.266, 0.25], ["Ta", "4b", 0, 0.5, 0], ["O", "4c", 0, 0.1451, 0.25], ["O", "4c", 0, 0.4384, 0.25], ["O", "4c", 0, 0.8614, 0.25], ["O", "16h", 0.1919, 0.3741, 0.5317]], "relaxed_in": "r²SCAN", "starting_structure": "a guess, made by putting other elements into another crystal's structure, and relaxing or resizing it with learned potentials"}, "values": {"conductivity_W_per_m_K": 4.1, "conductivity_by_axis_W_per_m_K": {"a": 3.7, "b": 3.5, "c": 5.1}, "isotopically_pure_conductivity_W_per_m_K": 4.1, "conductivity_in_100_nm_grains_W_per_m_K": 3.0, "conductivity_by_axis_within_one_100_nm_grain_W_per_m_K": {"a": 2.7, "b": 2.4, "c": 3.8}, "frequency_below_which_heat_is_carried_in_100_nm_grains_cm-1": {"50%": 82, "90%": 294}, "percent_of_heat_by_the_lowest_three_branches_in_100_nm_grains": 49, "lattice_thermal_diffusivity_mm2_per_s": 1.7, "isochoric_heat_capacity_MJ_per_m3_K": 2.41, "heat_carriers": {"median_free_path_nm": 27, "median_speed_km_per_s": 3.1, "median_lifetime_ps": 6.5, "percent_of_heat_capacity_that_carries_half_the_heat": 0.57}, "frequency_below_which_heat_is_carried_cm-1": {"50%": 62, "90%": 209}, "percent_of_heat_by_frequency_cm-1": {"0 to 50": 39, "50 to 100": 31, "100 to 150": 14, "150 to 200": 5, "200 to 250": 2, "250 to 300": 2, "300 to 350": 2, "over 350": 5}, "percent_of_heat_by_branch": {"1": 23, "2": 23, "3": 17, "4": 4, "5": 2, "6": 1, "7 to 66": 29}, "modes_that_carry_the_most_heat": [{"branch": 3, "at": "q = (0, 1/5, 0)", "equivalent_wavevectors": 2, "frequency_cm-1": 40, "speed_km_per_s": 6.2, "lifetime_ps": 37, "percent_of_heat": 5.6}, {"branch": 1, "at": "q = (1/5, 0, 0)", "equivalent_wavevectors": 2, "frequency_cm-1": 32, "speed_km_per_s": 3.3, "lifetime_ps": 70, "percent_of_heat": 4.8}, {"branch": 3, "at": "q = (0, 0, 1/5)", "equivalent_wavevectors": 2, "frequency_cm-1": 59, "speed_km_per_s": 6.5, "lifetime_ps": 16, "percent_of_heat": 4.2}, {"branch": 2, "at": "q = (0, 1/5, 1/5)", "equivalent_wavevectors": 4, "frequency_cm-1": 38, "speed_km_per_s": 3.2, "lifetime_ps": 37, "percent_of_heat": 3.9}, {"branch": 1, "at": "q = (0, 0, 1/5)", "equivalent_wavevectors": 2, "frequency_cm-1": 31, "speed_km_per_s": 3.2, "lifetime_ps": 54, "percent_of_heat": 3.7}, {"branch": 2, "at": "q = (1/5, 1/5, 0)", "equivalent_wavevectors": 4, "frequency_cm-1": 38, "speed_km_per_s": 3.1, "lifetime_ps": 28, "percent_of_heat": 2.7}, {"branch": 1, "at": "q = (1/5, 1/5, 1/5)", "equivalent_wavevectors": 8, "frequency_cm-1": 48, "speed_km_per_s": 3.1, "lifetime_ps": 15, "percent_of_heat": 2.5}, {"branch": 1, "at": "q = (0, 1/5, 1/5)", "equivalent_wavevectors": 4, "frequency_cm-1": 37, "speed_km_per_s": 3.1, "lifetime_ps": 23, "percent_of_heat": 2.1}], "heat_capacity_weighted_anharmonic_linewidth_percent_of_frequency": 3.0, "cubic_forces_at_classical_thermal_displacements_percent_of_harmonic": 14, "four_phonon_percent_of_heat_carrying_phonons_scattering": 7, "tunnelling_percent_of_conductivity": 13}, "ground_state": {"method": "r²SCAN", "program": "dft", "energy_above_hull_meV_per_atom": 0, "magnetic_order": "none"}, "notes_on_the_results": {"notes": ["The conductivity would be 7% higher without four-phonon scattering, and unchanged in the relaxation-time approximation.", "Our own correction for the longest sound waves, which phono3py's mesh samples poorly, gives 16% of the conductivity.", "The grains' walls are taken to scatter every phonon. The conductivity in grains includes 0.53 W/(m K) of tunnelling, which was calculated again with the walls' scattering added to the modes' widths. The values by axis within one grain include tunnelling.", "Tunnelling isn't calculated again for the mean values without four-phonon scattering and with one isotope of each element, but is held at 0.53 W/(m K).", "By the fitted force constants, the lowest optical mode at Γ is 71 cm⁻¹, moving the atoms mostly along a, with 84% of its kinetic energy on La; and the lowest mode of the waves that double the cell, at q = (0, 0, 1/2), is 63 cm⁻¹, moving the atoms mostly along a, with 58% of its kinetic energy on La, 22% on Ta and 15% on Y. A mode can be low because its atoms are heavy, so these shares needn't show which atom is held most loosely.", "A separate calculation of its harmonic spectrum, by frozen waves, found no imaginary mode at its own wavevectors."]}, "run_times": {"this_property": ["Drawing of randomly displaced supercells: 2 s on 4 vCPUs (AMD EPYC).", "r²SCAN single point, 56 runs: from 10 s (110 atoms, 2 k-points) to 33 s (110 atoms, 2×2×2 k-mesh) on 16 vCPUs, summing to 15 min.", "r²SCAN single point, 12 runs: from 20 s to 25 s (both of those: 66 atoms, 4 k-points) on 4 vCPUs (AMD EPYC), summing to 4.6 min.", "r²SCAN DFPT permittivity and Born charges with their ground state (22 atoms, 36 k-points, further k-points of its own for the field's response): 17 s on 16 vCPUs (AMD EPYC).", "phono3py and FourPhonon, phonon Boltzmann transport with three-phonon scattering and randomly sampled four-phonon processes, after a fit of force constants to given forces (22 atoms, 250 three-phonon q-points): 5.0 min on 16 vCPUs (AMD EPYC).", "Together these used 5.8 vCPU-hours."]}}